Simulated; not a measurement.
{"series": "Selective deposition: WF₆ [tungsten hexafluoride] on a layer of each inhibitor on bare W(110)", "what_changes": "the inhibitor", "about": "These values are gathered from the members' own records, and the series may have further members that aren't given here. A pair of members is compared in the methods that have both. The methods disagree on it if two put it in opposite orders, each by more than any stated margin, and it's otherwise too close to tell if one is within that margin. Signs are counted likewise. A percentage is null where the mean size is within the margin. Agreement between methods doesn't show that they're right.", "quantities": [{"quantity": "the whole precursor's adsorption energy on the full layer, in eV", "methods_and_checks": ["Plane-wave PAW DFT on slabs in the DFT code. Learned potentials proposed the structures, r²SCAN+rVV10 converged them, and any other method is a single point on those. Energies have no zero-point terms. Each member has the fastest of its searched reactions, by transition-state theory at 250 °C and 10 Pa, so the sort can change along the series. A product can fall back until its by-product leaves, or until a further step uses it up, which is assumed to take a second. An H atom that splits off an arriving molecule on a metal is assumed not to return. The layer is one packing in a small periodic cell, on an ideal slab, and a missing molecule repeats in every cell. A real layer has a range of gaps, and boundaries and dirt, and can spread aside to make room. A co-reactant can also change it, as by hydrolysing a silane's remaining ligands. So these numbers don't say whether a real film grows. No barrier in a layer has been checked against a measurement. Forty cases on layers were searched again, from another seed and with twice the effort. In r²SCAN+rVV10, 76 bound states moved by 0.06 eV on average (5% of the binding), and three were lower by 0.2 to 0.9 eV. 126 reactions' tops moved by 0.15 eV (13% of their mean distance from the gas's level): 12 were lower by 0.2 to 1.3 eV, and 14 higher by 0.2 to 1.0. So the fastest rate at 250 °C moved over a hundredfold on 17 of 75 faces. Both searches share their potentials and their rules for sites, and can miss the same path. These are calculated steps on ideal slabs, and no forecast of whether or where a film grows, even where the methods agree. A rule that we built on such steps called 22 of 50 published cases of selective deposition rightly (44%), where always saying “no selectivity” gets 25."], "members": [{"member": "AcOH [acetic acid]", "note": "It's held by a transfer of charge, with no bond, and so this depends on its coverage.", "r²SCAN+rVV10": -0.99, "rev-vdW-DF2": -0.88, "optB88-vdW": -1.04}, {"member": "Hacac [acetylacetone (enol)]", "note": "It's held by a transfer of charge, with no bond, and so this depends on its coverage.", "r²SCAN+rVV10": -0.78, "rev-vdW-DF2": -0.65, "optB88-vdW": -0.83}, {"member": "SiMe₂(NMe₂)₂ [bis(dimethylamino)dimethylsilane]", "r²SCAN+rVV10": -1.24, "rev-vdW-DF2": -0.54, "optB88-vdW": -0.61}, {"member": "SiMe₃(NMe₂) [(dimethylamino)trimethylsilane]", "note": "It binds more strongly beyond a barrier to its entry. It's held by a transfer of charge, with no bond, and so this depends on its coverage.", "r²SCAN+rVV10": -1.17, "rev-vdW-DF2": -0.98, "optB88-vdW": -1.19}, {"member": "aniline", "note": "It's held by a transfer of charge, with no bond, and so this depends on its coverage.", "r²SCAN+rVV10": -1.2, "rev-vdW-DF2": -0.99, "optB88-vdW": -1.21}]}, {"quantity": "the energy of the fastest reaction's top on the full layer, from the reactants, in eV", "methods_and_checks": ["Plane-wave PAW DFT on slabs in the DFT code. Learned potentials proposed the structures, r²SCAN+rVV10 converged them, and any other method is a single point on those. Energies have no zero-point terms. Each member has the fastest of its searched reactions, by transition-state theory at 250 °C and 10 Pa, so the sort can change along the series. A product can fall back until its by-product leaves, or until a further step uses it up, which is assumed to take a second. An H atom that splits off an arriving molecule on a metal is assumed not to return. The layer is one packing in a small periodic cell, on an ideal slab, and a missing molecule repeats in every cell. A real layer has a range of gaps, and boundaries and dirt, and can spread aside to make room. A co-reactant can also change it, as by hydrolysing a silane's remaining ligands. So these numbers don't say whether a real film grows. No barrier in a layer has been checked against a measurement. Forty cases on layers were searched again, from another seed and with twice the effort. In r²SCAN+rVV10, 76 bound states moved by 0.06 eV on average (5% of the binding), and three were lower by 0.2 to 0.9 eV. 126 reactions' tops moved by 0.15 eV (13% of their mean distance from the gas's level): 12 were lower by 0.2 to 1.3 eV, and 14 higher by 0.2 to 1.0. So the fastest rate at 250 °C moved over a hundredfold on 17 of 75 faces. Both searches share their potentials and their rules for sites, and can miss the same path. These are calculated steps on ideal slabs, and no forecast of whether or where a film grows, even where the methods agree. A rule that we built on such steps called 22 of 50 published cases of selective deposition rightly (44%), where always saying “no selectivity” gets 25."], "members": [{"member": "AcOH [acetic acid]", "note": "WF₆ → WF₅* + F*. Its top is a constrained structure, and no saddle. Somewhere on its path inhibitors have moved across the face, with no barrier calculated for that.", "r²SCAN+rVV10": 1.8, "rev-vdW-DF2": 2.33, "optB88-vdW": 2.07}, {"member": "Hacac [acetylacetone (enol)]", "note": "[C₅H₇O₂]* + WF₆ → F* + [C₅H₇O₂]WF₅*, where the inhibitor's group is in square brackets.", "r²SCAN+rVV10": 0.62, "rev-vdW-DF2": 1.02, "optB88-vdW": 0.76}, {"member": "SiMe₂(NMe₂)₂ [bis(dimethylamino)dimethylsilane]", "note": "[C₂H₆N]* + WF₆ → F* + [C₂H₆N]WF₅, where the inhibitor's group is in square brackets. Somewhere on its path other bonds changed too, or an inhibitor was pushed up.", "r²SCAN+rVV10": -0.95, "rev-vdW-DF2": -0.28, "optB88-vdW": -0.31}, {"member": "SiMe₃(NMe₂) [(dimethylamino)trimethylsilane]", "note": "WF₆ → WF₅* + F*, where the product has changes beyond this equation (1 more F parted from the W). Its top is a constrained structure, and no saddle. Somewhere on its path inhibitors have moved across the face, with no barrier calculated for that. Somewhere on its path other bonds changed too, or an inhibitor was pushed up.", "r²SCAN+rVV10": -0.97, "rev-vdW-DF2": -0.51, "optB88-vdW": -0.79}, {"member": "aniline", "note": "[C₆H₆N]* + WF₆ → F* + [C₆H₆N]WF₅*, where the inhibitor's group is in square brackets. Its top is a constrained structure, and no saddle.", "r²SCAN+rVV10": 0.01, "rev-vdW-DF2": 0.26, "optB88-vdW": 0.01}]}, {"quantity": "the whole precursor's adsorption energy on the layer with one molecule missing, in eV", "methods_and_checks": ["Plane-wave PAW DFT on slabs in the DFT code. Learned potentials proposed the structures, r²SCAN+rVV10 converged them, and any other method is a single point on those. Energies have no zero-point terms. Each member has the fastest of its searched reactions, by transition-state theory at 250 °C and 10 Pa, so the sort can change along the series. A product can fall back until its by-product leaves, or until a further step uses it up, which is assumed to take a second. An H atom that splits off an arriving molecule on a metal is assumed not to return. The layer is one packing in a small periodic cell, on an ideal slab, and a missing molecule repeats in every cell. A real layer has a range of gaps, and boundaries and dirt, and can spread aside to make room. A co-reactant can also change it, as by hydrolysing a silane's remaining ligands. So these numbers don't say whether a real film grows. No barrier in a layer has been checked against a measurement. Forty cases on layers were searched again, from another seed and with twice the effort. In r²SCAN+rVV10, 76 bound states moved by 0.06 eV on average (5% of the binding), and three were lower by 0.2 to 0.9 eV. 126 reactions' tops moved by 0.15 eV (13% of their mean distance from the gas's level): 12 were lower by 0.2 to 1.3 eV, and 14 higher by 0.2 to 1.0. So the fastest rate at 250 °C moved over a hundredfold on 17 of 75 faces. Both searches share their potentials and their rules for sites, and can miss the same path. These are calculated steps on ideal slabs, and no forecast of whether or where a film grows, even where the methods agree. A rule that we built on such steps called 22 of 50 published cases of selective deposition rightly (44%), where always saying “no selectivity” gets 25."], "members": [{"member": "AcOH [acetic acid]", "note": "It's held by a transfer of charge, with no bond, and so this depends on its coverage.", "r²SCAN+rVV10": -1.12, "rev-vdW-DF2": -0.99, "optB88-vdW": -1.14}, {"member": "Hacac [acetylacetone (enol)]", "r²SCAN+rVV10": -2.59, "rev-vdW-DF2": -2.02, "optB88-vdW": -2.2}, {"member": "SiMe₂(NMe₂)₂ [bis(dimethylamino)dimethylsilane]", "r²SCAN+rVV10": -2.96, "rev-vdW-DF2": -2.35, "optB88-vdW": -2.48}, {"member": "SiMe₃(NMe₂) [(dimethylamino)trimethylsilane]", "r²SCAN+rVV10": -2.96, "rev-vdW-DF2": -2.42, "optB88-vdW": -2.59}, {"member": "aniline", "r²SCAN+rVV10": -3.43, "rev-vdW-DF2": -2.88, "optB88-vdW": -3.04}]}, {"quantity": "the energy of the fastest reaction's top on the layer with one molecule missing, from the reactants, in eV", "methods_and_checks": ["Plane-wave PAW DFT on slabs in the DFT code. Learned potentials proposed the structures, r²SCAN+rVV10 converged them, and any other method is a single point on those. Energies have no zero-point terms. Each member has the fastest of its searched reactions, by transition-state theory at 250 °C and 10 Pa, so the sort can change along the series. A product can fall back until its by-product leaves, or until a further step uses it up, which is assumed to take a second. An H atom that splits off an arriving molecule on a metal is assumed not to return. The layer is one packing in a small periodic cell, on an ideal slab, and a missing molecule repeats in every cell. A real layer has a range of gaps, and boundaries and dirt, and can spread aside to make room. A co-reactant can also change it, as by hydrolysing a silane's remaining ligands. So these numbers don't say whether a real film grows. No barrier in a layer has been checked against a measurement. Forty cases on layers were searched again, from another seed and with twice the effort. In r²SCAN+rVV10, 76 bound states moved by 0.06 eV on average (5% of the binding), and three were lower by 0.2 to 0.9 eV. 126 reactions' tops moved by 0.15 eV (13% of their mean distance from the gas's level): 12 were lower by 0.2 to 1.3 eV, and 14 higher by 0.2 to 1.0. So the fastest rate at 250 °C moved over a hundredfold on 17 of 75 faces. Both searches share their potentials and their rules for sites, and can miss the same path. These are calculated steps on ideal slabs, and no forecast of whether or where a film grows, even where the methods agree. A rule that we built on such steps called 22 of 50 published cases of selective deposition rightly (44%), where always saying “no selectivity” gets 25."], "members": [{"member": "AcOH [acetic acid]", "note": "WF₆ → WF₅* + F*. Its top is a constrained structure, and no saddle. Somewhere on its path inhibitors have moved across the face, with no barrier calculated for that.", "r²SCAN+rVV10": 0.93, "rev-vdW-DF2": 1.47, "optB88-vdW": 1.19}, {"member": "Hacac [acetylacetone (enol)]", "note": "WF₆ → its products* (W–F parted). It's taken to have no barrier, which DFT didn't test."}, {"member": "SiMe₂(NMe₂)₂ [bis(dimethylamino)dimethylsilane]", "note": "WF₆ → its products* (W–F parted). It's taken to have no barrier, which DFT didn't test."}, {"member": "aniline", "note": "WF₆ → WF₅* + F*.", "r²SCAN+rVV10": -3.31, "rev-vdW-DF2": -2.73, "optB88-vdW": -2.91}]}]}